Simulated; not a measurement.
{"formula": "LaAu2GeSi", "space_group": "I4mm", "property": "Bader charges", "method": {"name": "r²SCAN, with Bader's analysis of the density", "program": "our DFT code", "known_error": "In our tests on over 100 crystals, our DFT code's and VASP's mean charges of an element differed by 0.01 e in the median, and by about 0.3 e at most, in perchlorates, where our DFT code's match a calculation with all the electrons."}, "notes": ["A Bader charge is not an oxidation state: in a salt it's usually smaller, and in an alloy it also counts how the atoms share the space.", "Our own script averages the atoms' charges, and gives any maximum of the density on a bond between two like atoms of a non-metal or metalloid to those atoms.", "Electrons between the atoms, as in an electride, count as an atom's unless the density has a maximum there.", "The values leave out spin–orbit coupling."], "values": {"mean_charges_e": {"La": 1.62, "Au": -0.81, "Ge": -0.32, "Si": 0.32}, "mean_basin_volumes_Å3": {"La": 21.8, "Au": 22.4, "Ge": 19.4, "Si": 15.2}}, "structure": {"cell": {"a": 4.418, "c": 10.38}, "sites": [["La", "2a", 0, 0, 0], ["Au", "4b", 0, 0.5, 0.2439], ["Ge", "2a", 0, 0, 0.392], ["Si", "2a", 0, 0, 0.6247]], "relaxed_in": "r²SCAN", "starting_structure": "a guess, made by putting other elements into another crystal's structure, and relaxing or resizing it with learned potentials"}, "ground_state": {"method": "r²SCAN", "program": "our DFT code", "energy_above_hull_meV_per_atom": 0, "magnetic_order": "none"}, "run_times": {"this_property": ["Our DFT code, r²SCAN single point with Bader charges (5 atoms, 864 k-points): 21 s on 4 vCPUs (AMD EPYC)."]}}